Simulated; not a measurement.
{"material": "amorphous Si₆₅Ta₃₅ oxide", "family": "silicate, aluminate and oxynitride glasses", "design": {"Al": 0, "Mg": 0, "Sr": 0, "La": 0, "Y": 0, "Sc": 0, "Ta": 35, "Ti": 0, "nitrogen": 0}, "nominal_atomic_percent": {"Si": 20.47, "Ta": 11.02, "O": 68.5}, "method": "One small cell of this glass, which a learned potential quenched from the melt. r²SCAN in the DFT code relaxed the atoms without spin, in a cell whose volume the potential had set, and HSE06 was run on the result. A gap lies between a cell's highest filled and lowest empty levels at Γ, so tail and defect states count. The formation energy is from the elements' crystals and O₂ and N₂ molecules, with no correction. The quench is many orders of magnitude faster than any real melt's, and the glass has no hydrogen or pores, so a deposited film may be denser or lighter. This composition may crystallise or unmix when it is really melted.", "check_against_measurements": "None of these values has been checked against measurements.", "atoms_in_the_cell": {"O": 54, "Si": 17, "Ta": 8}, "shows_crystalline_order": false, "formation_energy_ev_per_atom": -2.92, "r2scan_gap_ev": 4.295, "hse06_gap_ev": 5.402, "relaxation": {"converged": true, "steps": 7, "energy_change_ev": -0.244, "largest_force_left_ev_per_angstrom": 0.052}, "structure_from_the_learned_potential": {"cubic_cell_side_angstrom": 10.777, "positions_angstrom": {"O": [[3.578, 2.896, 3.157], [4.047, 5.475, 6.636], [8.668, 9.393, 9.976], [0.755, 10.187, 1.779], [8.151, 2.82, 7.409], [6.116, 0.327, 10.703], [8.256, 6.894, 6.145], [5.22, 8.496, 0.342], [4.21, 4.072, 8.927], [1.598, 8.268, 3.527], [2.056, 5.576, 2.719], [2.982, 4.013, 0.576], [1.296, 2.103, 1.533], [4.049, 2.791, 6.695], [0.725, 3.581, 3.642], [10.244, 5.92, 4.284], [9.896, 8.399, 2.98], [10.45, 3.154, 8.728], [0.122, 7.58, 8.222], [7.625, 7.582, 0.889], [8.898, 1.152, 9.331], [10.335, 5.088, 6.794], [8.412, 6.016, 8.967], [4.238, 6.132, 10.478], [4.246, 0.981, 4.791], [8.062, 3.522, 9.921], [5.491, 1.144, 2.49], [9.404, 10.177, 7.5], [7.652, 6.607, 3.351], [0.145, 10.422, 4.323], [0.232, 10.358, 9.582], [2.469, 0.335, 10.731], [5.624, 3.847, 0.264], [1.762, 1.653, 8.173], [8.629, 1.092, 5.45], [7.743, 4.926, 1.35], [8.62, 3.593, 4.904], [2.986, 0.393, 2.574], [8.212, 9.182, 4.884], [5.405, 0.442, 7.009], [6.343, 2.426, 5.537], [3.614, 9.775, 8.704], [6.418, 9.038, 8.864], [7.49, 10.299, 1.723], [7.455, 2.272, 1.326], [2.171, 7.305, 6.558], [10.525, 8.295, 5.823], [3.292, 7.602, 1.771], [1.977, 4.166, 7.616], [4.692, 8.066, 6.506], [0.333, 2.703, 6.174], [1.442, 9.733, 7.294], [3.598, 6.869, 4.401], [5.552, 6.337, 1.917]], "Si": [[7.905, 2.477, 5.855], [0.935, 8.245, 6.964], [4.1, 1.329, 3.234], [0.44, 9.328, 3.109], [0.9, 2.96, 7.671], [9.471, 10.449, 9.109], [2.602, 7.067, 3.125], [3.633, 6.907, 6.006], [7.173, 6.361, 1.823], [4.569, 7.162, 0.916], [3.592, 4.146, 7.454], [8.891, 2.686, 8.851], [1.84, 0.565, 1.43], [4.995, 1.692, 6.023], [4.265, 4.499, 10.468], [6.627, 0.875, 1.377], [7.217, 3.652, 0.502]], "Ta": [[10.389, 4.173, 5.058], [1.936, 10.749, 8.925], [5.126, 9.481, 7.7], [6.987, 9.258, 0.114], [8.994, 7.384, 4.361], [9.515, 10.229, 5.606], [9.397, 6.506, 7.608], [2.129, 3.687, 2.295]]}}, "structure_relaxed_by_dft": {"cubic_cell_side_angstrom": 10.777, "positions_angstrom": {"O": [[3.552, 2.883, 3.142], [4.012, 5.483, 6.643], [8.686, 9.381, 9.96], [0.753, 10.153, 1.781], [8.168, 2.892, 7.371], [6.155, 0.314, 10.664], [8.268, 6.911, 6.147], [5.244, 8.515, 0.341], [4.201, 4.078, 8.928], [1.629, 8.273, 3.542], [2.142, 5.582, 2.79], [3.022, 4.02, 0.605], [1.326, 2.087, 1.587], [4.038, 2.822, 6.673], [0.709, 3.601, 3.644], [10.258, 5.919, 4.388], [9.921, 8.339, 3.01], [10.456, 3.057, 8.752], [0.106, 7.564, 8.214], [7.662, 7.604, 0.907], [8.756, 1.133, 9.248], [10.261, 4.986, 6.836], [8.397, 6.021, 8.954], [4.224, 6.151, 10.478], [4.261, 0.997, 4.777], [8.066, 3.538, 9.893], [5.486, 1.172, 2.437], [9.39, 10.114, 7.477], [7.692, 6.568, 3.345], [0.126, 10.429, 4.282], [0.18, 10.505, 9.551], [2.412, 0.344, 10.742], [5.645, 3.873, 0.246], [1.805, 1.649, 8.146], [8.595, 1.079, 5.485], [7.786, 4.92, 1.328], [8.624, 3.558, 4.836], [3.005, 0.352, 2.57], [8.219, 9.19, 4.863], [5.374, 0.468, 7.016], [6.337, 2.449, 5.525], [3.63, 9.788, 8.816], [6.43, 9.055, 8.836], [7.467, 10.288, 1.724], [7.468, 2.265, 1.286], [2.112, 7.271, 6.511], [10.531, 8.351, 5.799], [3.341, 7.623, 1.799], [1.955, 4.157, 7.633], [4.629, 8.086, 6.61], [0.342, 2.671, 6.175], [1.463, 9.696, 7.356], [3.668, 6.928, 4.423], [5.596, 6.335, 1.871]], "Si": [[7.906, 2.488, 5.839], [0.903, 8.232, 6.963], [4.109, 1.321, 3.209], [0.44, 9.298, 3.123], [0.884, 2.947, 7.674], [9.414, 10.457, 9.057], [2.656, 7.085, 3.151], [3.614, 6.932, 6.034], [7.212, 6.352, 1.806], [4.595, 7.176, 0.905], [3.57, 4.158, 7.462], [8.867, 2.68, 8.821], [1.83, 0.542, 1.46], [4.994, 1.71, 6.023], [4.273, 4.526, 10.47], [6.638, 0.872, 1.334], [7.234, 3.655, 0.484]], "Ta": [[10.384, 4.136, 5.07], [1.912, 10.766, 8.939], [5.084, 9.52, 7.757], [7.014, 9.258, 0.113], [8.999, 7.345, 4.39], [9.513, 10.221, 5.578], [9.389, 6.477, 7.616], [2.128, 3.701, 2.293]]}}, "run_times": ["a learned potential's quench at 7 K/ps in LAMMPS, 4 melts to a run, 4 runs (400 atoms): 2,882 to 3,928 s each on 4 vCPUs (AMD EPYC, Intel Xeon).", "a learned potential's quench of 6 small cells in LAMMPS (76 atoms): 165 s on 4 vCPUs (Intel Xeon).", "r²SCAN relaxation, 6 runs (76 to 83 atoms): 30 to 50 s each on 16 vCPUs (AMD EPYC, Intel Xeon).", "r²SCAN single point, 6 runs (76 to 83 atoms): 4 to 9 s each on 16 vCPUs (AMD EPYC, Intel Xeon).", "HSE06 single point, 6 runs (76 to 83 atoms): 11 to 28 s each on 16 vCPUs (AMD EPYC, Intel Xeon)."]}